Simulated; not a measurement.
{"series": "Diffusion of the host's own atoms along interfaces of Co (hcp)", "what_changes": "the liner or cap", "about": "These values are gathered from the members' own records, and the series may have further members that aren't given here. A pair of members is compared in the methods that have both. The methods disagree on it if two put it in opposite orders, each by more than any stated margin, and it's otherwise too close to tell if one is within that margin. Signs are counted likewise. A percentage is null where the mean size is within the margin. Agreement between methods doesn't show that they're right.", "quantities": [{"quantity": "activation energy in the easiest direction, in eV", "methods_and_checks": [{"for": ["coherent interface of hcp Co(0001) with two sheets of graphene"], "about": "Each activation energy counts from the lowest state in its own cell, so an interface that binds the mover can have a higher one than the crystal and still carry more. H, B, C, N and O were made to travel only as interstitials. Guests weren't tried inside the liner or cap. This sort missed its lab check, of activation energies along wires' interfaces. Differences between liners or caps were off by 0.39 eV, or 128% of their measured size. Real liners and caps are often amorphous, and ours are crystals."}, {"for": ["coincidence interface of hcp Co(0001) with N-terminated TiN(111)", "coincidence interface of hcp Co(0001) with Ru(0001)", "coincidence interface of hcp Co(0001) with Ta-terminated WC-type TaN(0001)", "coincidence interface of hcp Co(0001) with Ti-terminated TiN(111)", "coincidence interface of hcp Co(0001) with β-Si3N4(0001)"], "about": "Each activation energy counts from the lowest state in its own cell, so an interface that binds the mover can have a higher one than the crystal and still carry more. H, B, C, N and O were made to travel only as interstitials. Guests weren't tried inside the liner or cap. This sort missed its lab check, of activation energies along wires' interfaces. Differences between liners or caps were off by 0.39 eV, or 128% of their measured size. Real liners and caps are often amorphous, and ours are crystals."}], "members": [{"member": "coherent interface of hcp Co(0001) with two sheets of graphene"}, {"member": "coincidence interface of hcp Co(0001) with N-terminated TiN(111)"}, {"member": "coincidence interface of hcp Co(0001) with Ru(0001)"}, {"member": "coincidence interface of hcp Co(0001) with Ta-terminated WC-type TaN(0001)"}, {"member": "coincidence interface of hcp Co(0001) with Ti-terminated TiN(111)"}, {"member": "coincidence interface of hcp Co(0001) with β-Si3N4(0001)"}]}, {"quantity": "activation energy in the easiest direction less the perfect crystal's, in eV", "methods_and_checks": [{"for": ["coherent interface of hcp Co(0001) with two sheets of graphene"], "about": "Each activation energy counts from the lowest state in its own cell, so an interface that binds the mover can have a higher one than the crystal and still carry more. H, B, C, N and O were made to travel only as interstitials. Guests weren't tried inside the liner or cap. This sort missed its lab check, of activation energies along wires' interfaces. Differences between liners or caps were off by 0.39 eV, or 128% of their measured size. Real liners and caps are often amorphous, and ours are crystals."}, {"for": ["coincidence interface of hcp Co(0001) with N-terminated TiN(111)", "coincidence interface of hcp Co(0001) with Ru(0001)", "coincidence interface of hcp Co(0001) with Ta-terminated WC-type TaN(0001)", "coincidence interface of hcp Co(0001) with Ti-terminated TiN(111)", "coincidence interface of hcp Co(0001) with β-Si3N4(0001)"], "about": "Each activation energy counts from the lowest state in its own cell, so an interface that binds the mover can have a higher one than the crystal and still carry more. H, B, C, N and O were made to travel only as interstitials. Guests weren't tried inside the liner or cap. This sort missed its lab check, of activation energies along wires' interfaces. Differences between liners or caps were off by 0.39 eV, or 128% of their measured size. Real liners and caps are often amorphous, and ours are crystals."}], "members": [{"member": "coherent interface of hcp Co(0001) with two sheets of graphene"}, {"member": "coincidence interface of hcp Co(0001) with N-terminated TiN(111)"}, {"member": "coincidence interface of hcp Co(0001) with Ru(0001)"}, {"member": "coincidence interface of hcp Co(0001) with Ta-terminated WC-type TaN(0001)"}, {"member": "coincidence interface of hcp Co(0001) with Ti-terminated TiN(111)"}, {"member": "coincidence interface of hcp Co(0001) with β-Si3N4(0001)"}]}]}